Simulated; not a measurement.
{"formula": "LaTa2Ni9", "space_group": "R-3m", "property": "Bader charges", "method": {"name": "r²SCAN, with Bader's analysis of the density", "program": "our DFT code", "known_error": "In our tests on over 100 crystals, our DFT code's and VASP's mean charges of an element differed by 0.01 e in the median, and by about 0.3 e at most, in perchlorates, where our DFT code's match a calculation with all the electrons."}, "notes": ["Sites are numbered by element in the order of the structure's list, and are given only where an element's atoms differ by 0.05 e or more.", "A Bader charge is not an oxidation state: in a salt it's usually smaller, and in an alloy it also counts how the atoms share the space.", "Our own script averages the atoms' charges, and gives any maximum of the density on a bond between two like atoms of a non-metal or metalloid to those atoms.", "Electrons between the atoms, as in an electride, count as an atom's unless the density has a maximum there.", "The values leave out spin–orbit coupling."], "structure": {"cell": {"a": 4.817, "c": 23.521}, "sites": [["La", "3a", 0, 0, 0], ["Ta", "6c", 0, 0, 0.1439], ["Ni", "3b", 0, 0, 0.5], ["Ni", "6c", 0, 0, 0.3334], ["Ni", "18h", 0.1638, 0.8362, 0.2449]], "relaxed_in": "r²SCAN", "starting_structure": "a guess, made by putting other elements into a known structure and scaling its cell"}, "values": {"mean_charges_e": {"La": 1.34, "Ta": 1.16, "Ni": -0.41}, "charges_of_unlike_sites_e": {"Ni1": -0.41, "Ni2": -0.28, "Ni3": -0.45}, "mean_basin_volumes_Å3": {"La": 18.2, "Ta": 14.5, "Ni": 12.3}}, "ground_state": {"method": "r²SCAN", "program": "our DFT code", "energy_above_hull_meV_per_atom": 104, "magnetic_order": "none"}, "run_times": {"this_property": ["Our DFT code, r²SCAN single point with Bader charges (12 atoms, 500 k-points): 61 s on 4 vCPUs (Intel Xeon)."]}}